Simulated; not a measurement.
{"material": "amorphous Si₇₉Mg₂₁ oxynitride with 20% N", "family": "silicate, aluminate and oxynitride glasses", "design": {"Al": 0, "Mg": 21, "Sr": 0, "La": 0, "Y": 0, "Sc": 0, "Ta": 0, "Ti": 0, "nitrogen": 20}, "nominal_atomic_percent": {"Si": 30.07, "Mg": 7.99, "O": 49.55, "N": 12.39}, "method": "One small cell of this glass, which a learned potential quenched from the melt. r²SCAN in the DFT code relaxed the atoms without spin, in a cell whose volume the potential had set, and HSE06 was run on the result. A gap lies between a cell's highest filled and lowest empty levels at Γ, so tail and defect states count. The formation energy is from the elements' crystals and O₂ and N₂ molecules, with no correction. The quench is many orders of magnitude faster than any real melt's, and the glass has no hydrogen or pores, so a deposited film may be denser or lighter. This composition may crystallise, unmix or lose nitrogen when it is really melted.", "check_against_measurements": "None of these values has been checked against measurements.", "atoms_in_the_cell": {"Mg": 6, "N": 10, "O": 39, "Si": 24}, "shows_crystalline_order": false, "formation_energy_ev_per_atom": -2.446, "r2scan_gap_ev": 3.998, "hse06_gap_ev": 4.909, "relaxation": {"converged": true, "steps": 5, "energy_change_ev": -0.095, "largest_force_left_ev_per_angstrom": 0.056}, "structure_from_the_learned_potential": {"cubic_cell_side_angstrom": 10.11, "positions_angstrom": {"Mg": [[2.929, 4.92, 3.541], [8.224, 7.673, 3.522], [1.858, 2.979, 1.532], [8.566, 9.395, 0.634], [3.033, 2.923, 8.991], [5.085, 7.446, 4.842]], "N": [[3.846, 6.818, 3.121], [6.274, 5.843, 1.53], [7.779, 1.592, 9.584], [2.563, 2.359, 7.119], [8.143, 9.749, 7.445], [5.085, 7.761, 0.521], [0.129, 1.357, 8.258], [6.298, 5.66, 8.816], [7.477, 9.578, 4.485], [7.771, 7.485, 6.649]], "O": [[0.905, 5.45, 7.745], [5.302, 1.093, 3.55], [10.085, 2.131, 0.823], [8.015, 2.202, 6.767], [3.171, 9.109, 1.559], [0.029, 6.193, 0.095], [5.596, 5.79, 6.235], [7.071, 0.459, 1.79], [5.714, 8.694, 8.082], [5.812, 8.485, 2.962], [7.577, 7.9, 9.59], [9.353, 5.805, 2.729], [3.381, 9.084, 8.874], [0.264, 9.691, 0.162], [9.372, 3.954, 9.185], [8.071, 3.73, 1.363], [3.868, 6.705, 7.91], [1.843, 4.222, 9.944], [4.442, 3.064, 5.181], [0.218, 2.76, 6.03], [2.281, 1.541, 0.056], [1.29, 0.173, 6.049], [1.451, 7.08, 2.059], [9.704, 8.596, 5.109], [2.681, 4.917, 5.735], [9.03, 8.018, 1.832], [4.095, 8.582, 6.072], [3.546, 3.134, 2.748], [4.262, 4.107, 7.705], [1.183, 4.12, 3.011], [0.319, 5.556, 5.062], [1.637, 7.469, 6.211], [5.798, 2.876, 0.813], [8.863, 3.596, 4.225], [8.105, 4.731, 6.347], [2.005, 8.814, 3.941], [5.081, 0.437, 0.132], [6.065, 3.664, 3.227], [7.017, 6.459, 4.385]], "Si": [[10.043, 6.798, 1.59], [5.197, 7.13, 2.107], [1.374, 5.863, 6.257], [6.423, 10.029, 3.295], [8.796, 3.324, 5.86], [8.519, 1.21, 7.986], [6.344, 6.708, 10.061], [8.258, 9.018, 5.843], [6.522, 4.113, 1.728], [8.788, 2.909, 0.173], [0.776, 1.01, 9.859], [0.563, 4.961, 9.274], [3.44, 3.525, 6.365], [9.983, 4.683, 3.733], [4.144, 9.166, 0.223], [6.358, 1.356, 0.52], [5.043, 5.57, 7.788], [1.105, 1.618, 6.841], [2.629, 8.009, 2.67], [4.178, 8.309, 7.639], [4.822, 2.67, 3.631], [1.214, 8.815, 5.361], [7.226, 6.03, 5.926], [7.282, 8.362, 8.017]]}}, "structure_relaxed_by_dft": {"cubic_cell_side_angstrom": 10.11, "positions_angstrom": {"Mg": [[2.934, 4.906, 3.517], [8.288, 7.661, 3.574], [1.846, 2.959, 1.528], [8.576, 9.37, 0.643], [3.016, 2.93, 8.976], [5.086, 7.449, 4.867]], "N": [[3.858, 6.827, 3.124], [6.283, 5.85, 1.529], [7.77, 1.63, 9.569], [2.553, 2.356, 7.105], [8.141, 9.747, 7.463], [5.083, 7.752, 0.52], [0.113, 1.388, 8.256], [6.272, 5.618, 8.843], [7.474, 9.59, 4.504], [7.756, 7.491, 6.646]], "O": [[0.919, 5.439, 7.746], [5.317, 1.105, 3.521], [10.086, 2.158, 0.807], [8.0, 2.188, 6.74], [3.174, 9.107, 1.552], [0.033, 6.195, 0.108], [5.605, 5.811, 6.241], [7.099, 0.446, 1.779], [5.72, 8.642, 8.095], [5.818, 8.494, 2.96], [7.589, 7.879, 9.612], [9.371, 5.807, 2.747], [3.389, 9.081, 8.87], [0.259, 9.716, 0.183], [9.374, 3.981, 9.176], [8.064, 3.741, 1.344], [3.873, 6.699, 7.932], [1.846, 4.227, 9.949], [4.417, 3.086, 5.137], [0.216, 2.769, 6.001], [2.266, 1.55, 0.038], [1.257, 0.165, 6.065], [1.459, 7.083, 2.065], [9.694, 8.572, 5.11], [2.665, 4.914, 5.713], [9.033, 8.011, 1.857], [4.101, 8.588, 6.086], [3.562, 3.134, 2.7], [4.262, 4.098, 7.683], [1.185, 4.104, 3.025], [0.3, 5.549, 5.074], [1.625, 7.463, 6.202], [5.787, 2.865, 0.848], [8.847, 3.597, 4.224], [8.106, 4.722, 6.355], [1.991, 8.819, 3.938], [5.098, 0.43, 0.135], [6.066, 3.685, 3.228], [7.039, 6.462, 4.392]], "Si": [[10.051, 6.797, 1.601], [5.213, 7.143, 2.11], [1.368, 5.862, 6.26], [6.439, 10.029, 3.297], [8.79, 3.317, 5.858], [8.501, 1.216, 7.982], [6.336, 6.697, 10.054], [8.254, 9.019, 5.859], [6.526, 4.131, 1.729], [8.801, 2.93, 0.155], [0.761, 1.023, 9.85], [0.577, 4.971, 9.28], [3.433, 3.519, 6.351], [9.984, 4.667, 3.744], [4.152, 9.159, 0.209], [6.365, 1.359, 0.525], [5.036, 5.564, 7.789], [1.085, 1.633, 6.838], [2.633, 8.018, 2.669], [4.18, 8.299, 7.641], [4.822, 2.672, 3.601], [1.2, 8.816, 5.362], [7.231, 6.025, 5.93], [7.294, 8.345, 8.037]]}}, "run_times": ["a learned potential's quench at 7 K/ps in LAMMPS, 4 melts to a run, 4 runs (402 atoms): 4,638 to 5,157 s each on 4 vCPUs (AMD EPYC).", "a learned potential's quench of 6 small cells in LAMMPS (79 atoms): 313 s on 4 vCPUs (AMD EPYC).", "r²SCAN relaxation, 6 runs (79 to 82 atoms): 26 to 75 s each on 16 vCPUs (AMD EPYC, Intel Xeon).", "r²SCAN single point, 6 runs (79 to 82 atoms): 7 to 19 s each on 16 vCPUs (AMD EPYC, Intel Xeon).", "HSE06 single point, 6 runs (79 to 82 atoms): 20 to 53 s each on 16 vCPUs (AMD EPYC, Intel Xeon)."]}